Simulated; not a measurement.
{"formula": "Fr2Zn3F8", "space_group": "C2/m", "property": "effective masses", "method": {"name": "r²SCAN without spin–orbit coupling or phonons, as the bare bands' conductivity masses, averaged over each edge's carriers at 300 K", "program": "The DFT code and BoltzTraP2 26.3.1"}, "notes": ["A carrier's mass is the harmonic mean over directions.", "The distance to the next band is the least at one k-point, among the states within 0.1 eV of the edge.", "Values are capped at 50 mₑ. A heavier mass is only rough, and the interpolation's noise can make it far too light.", "Coordinates of k are in the reciprocal axes of the conventional cell.", "The remaining notes are on the crystal's structure and ground state.", "Nearly all the compounds of Fr from which the hull is built are copies of like elements' compounds, so a missing competing phase is likelier than usual.", "The gap of a halide in r²SCAN is typically 25 to 35% too narrow, by our tests."], "caution": "Some of these results are doubtful; see the notes after them.", "structure": {"cell": {"a": 14.215, "b": 6.395, "c": 5.462, "beta": 108.36}, "sites": [["Fr", "4i", 0.2763, 0, 0.8128], ["Zn", "2a", 0, 0, 0], ["Zn", "4h", 0, 0.2571, 0.5], ["F", "4i", 0.0799, 0, 0.3957], ["F", "4i", 0.409, 0, 0.5093], ["F", "8j", 0.0758, 0.2153, 0.871]], "relaxed_in": "r²SCAN", "starting_structure": "a guess, made by putting other elements into another crystal's structure, with its cell estimated from like compounds, by learned potentials and a fit to DFT's volumes"}, "values": {"electron_mass_mₑ": 0.44, "electron_masses_by_direction_mₑ": {"along b": 0.41, "along c": 0.43, "normal to the bc plane": 0.51}, "electron_density_of_states_mass_mₑ": 0.44, "effective_density_of_conduction_states_at_300_K_per_cm3": 7.4e+18, "conduction_bottom_at": "Γ", "distance_to_the_next_conduction_band_eV": 2.23, "hole_mass_mₑ": 8.4, "hole_masses_by_direction_mₑ": {"along c": 3.8, "along b": 11, "normal to the bc plane": "over 50"}, "hole_density_of_states_mass_mₑ": 9.2, "effective_density_of_valence_states_at_300_K_per_cm3": 7e+20, "valence_top_at": "zone-boundary point k = (0, 0, 0.5)", "distance_to_the_next_valence_band_eV": 0.25}, "ground_state": {"method": "r²SCAN", "program": "dft", "energy_above_hull_meV_per_atom": 36, "magnetic_order": "none"}, "notes_on_the_results": {"notes": ["Holes, whose edge lies at the zone-boundary point k = (0, 0, 0.5): 3.83 mₑ along c, 10.6 along b and 260 normal to the bc plane, with a harmonic mean of 8.37. Their density-of-states mass, with all bands and valleys, is 9.18 mₑ. At the edge's own wavevector, the next band lies 0.49 eV lower. Among the states within 0.1 eV of the edge, that vertical distance falls to about 0.25 eV."], "on_the_method": {"known_error": "We have no test on bands as narrow as its holes', whose masses depend strongly on the functional, and whose real carriers often hop as small polarons, while in our tests the electrons' masses of 12 semiconductors were 8% off HSE06's."}}, "run_times": {"this_property": ["r²SCAN single point with band energies, 5 runs (13 atoms, 48 k-points): from 11 s (bands at 70 k-points) to 45 s (bands at 320 k-points) on 16 vCPUs (Intel Xeon), summing to 1.9 min.", "r²SCAN single point with band energies (13 atoms, 48 k-points, bands at 5 k-points): 12 s on 4 vCPUs (Intel Xeon).", "BoltzTraP2, band interpolation and Boltzmann transport (13 atoms, 4 bands, 348 irreducible k-points): 19 s on 4 vCPUs (Intel Xeon).", "Together these used 32 vCPU-minutes."]}}